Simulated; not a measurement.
{"formula": "Sr3Sc2(SeO3)6", "space_group": "R-3c", "property": "orbital make-up of the electronic states", "method": {"name": "r²SCAN, with Löwdin's projections of the states", "program": "our DFT code", "known_error": "In our tests on 61 crystals, our DFT code and VASP agreed within 0.05 eV on a centre and 1 point on a share nine times in ten, but another choice of orbitals often changes a share by 10 to 60% of itself, and typically moves a centre by 0.1 eV, or by 0.3 for an early metal's d and 0.7 for a metal's p."}, "notes": ["Our DFT code projects the states on free atoms' orbitals, made orthogonal by Löwdin's method, and our own script averages over energy, so counts and shares are approximate.", "A shell's centre is the mean energy of the middle 80% of its filled states, over all its element's atoms, and its marks are the means around their 10% and 90% points. Its count includes its share of the bonds, so a formally empty shell has one too.", "What a shell has below the lowest energy that is counted, as in the 2s bands of N, O and F, is left out, so its count can be short.", "Energies are from the valence-band top, and states are counted down to −12 eV. A shell may have gaps between its marks, so its centre is a mean and needn't be a level. Weight in a distant band can pull a mark far out, and the centre too.", "The shares of the highest filled and the lowest empty state are means over any states that are degenerate with them. Those within 0.3 eV can differ, since a flatter band nearby can outweigh that state.", "The rest of the states lies in shells that aren't named, such as most elements' outer s, or in no orbital, as between the atoms. Most metals' empty p shells aren't projected on, so their neighbours' counts and shares take in part of that weight.", "The empty d shell of Sr is projected on for the shares, and not for the counts.", "The d shells of Sr and Sc are wide enough to take in part of the neighbours' states, so their weight in the filled states can be too high.", "These states are calculated without spin–orbit coupling, which would split Se 4p.", "The remaining notes are on the crystal's structure and ground state.", "The gap in r²SCAN is typically 20 to 30% too narrow, by our tests."], "values": {"filled_shells": {"Sc 3d": {"electrons_per_atom": 1.1, "centre_eV": -3.22, "lower_mark_eV": -6.5, "upper_mark_eV": -1.1}, "Se 4p": {"electrons_per_atom": 2.1, "centre_eV": -4.71, "lower_mark_eV": -6.1, "upper_mark_eV": -1.2}, "O 2p": {"electrons_per_atom": 4.9, "centre_eV": -2.48, "lower_mark_eV": -5.7, "upper_mark_eV": -0.7}}, "shares_within_0.3_eV_of_the_valence_band_top_percent": {"O 2p": 77, "Se 4p": 10, "Sr 4d": 1, "Sc 3d": 1, "the rest": 11}, "shares_within_0.3_eV_of_the_conduction_band_bottom_percent": {"Sc 3d": 45, "Se 4p": 29, "O 2p": 11, "Sr 4d": 3, "the rest": 12}, "shares_of_the_highest_filled_state_percent": {"O 2p": 77, "Se 4p": 11, "Sr 4d": 2, "the rest": 10}, "shares_of_the_lowest_empty_state_percent": {"Se 4p": 40, "Sc 3d": 17, "O 2p": 16, "Sr 4d": 9, "the rest": 18}}, "structure": {"cell": {"a": 8.906, "c": 40.398}, "sites": [["Sr", "18e", 0.4133, 0, 0.25], ["Sc", "6a", 0, 0, 0.25], ["Sc", "6b", 0, 0, 0], ["Se", "36f", 0.0063, 0.291, 0.8033], ["O", "36f", 0.0464, 0.2063, 0.0313], ["O", "36f", 0.0646, 0.2397, 0.3895], ["O", "36f", 0.102, 0.2198, 0.2188]], "relaxed_in": "r²SCAN", "starting_structure": "a guess, made by putting other elements into another crystal's structure, and relaxing or resizing it with learned potentials"}, "ground_state": {"method": "r²SCAN", "program": "our DFT code", "energy_above_hull_meV_per_atom": 0, "magnetic_order": "none"}, "run_times": {"this_property": ["Our DFT code, r²SCAN single point with density of states, 2 runs (58 atoms, 4×4×4 k-mesh, 8×8×8 k-mesh for the density of states): 3.3 to 4.2 min each on 16 vCPUs (AMD EPYC).", "Of these, the runs added for the analysis of the shells (methods run: r²SCAN) used 66 vCPU-minutes.", "Of these, the runs added for the analysis of the band edges (methods run: r²SCAN) used 53 vCPU-minutes.", "A calculation may also rest on runs that weren't added for it."]}}